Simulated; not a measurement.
{"property": "segregation of a dopant, solute or vacancy to a planar fault", "host": "GaN", "host_structure": "wurtzite", "fault": "prismatic stacking fault on (1 1 -2 0), with a shift of 1/2[1 -1 0 1]", "guest": "Sn on a site of N, at a charge of −1", "series": ["Guests on sites of N at the prismatic stacking fault on (1 1 -2 0), with a shift of 1/2[1 -1 0 1] in wurtzite GaN"], "definition": "A segregation energy is that of the cell with the guest at a site, less that with it at the reference, 12.0 Å from the fault's middle. A negative one means that the fault binds the guest. The cell has a uniform background of opposite charge, and no free carriers. The record is for this charge alone, which needn't be the stable one.", "method": "r²SCAN, with plane waves and PAW, in a fixed periodic cell of 240 sites, in which the faults lie 24 Å apart and the guest 10.4 Å from its images. The learned potential PET-MAD, which knows no charge, relaxed 24 starts, with the guest or its neighbours pushed off each site. r²SCAN relaxed every atom, from each ideal site and from a form off it, shaken and without symmetry. The plane waves faded out smoothly about a cutoff of 510 eV, with Gaussian smearing of 0.01 eV, and energies are taken to zero width. The k-mesh was 2×2×1, shifted off Γ. The DFT code's search for lower electronic states ran on each final structure, and included magnetic ones. HSE06 and PBEsol repeated the main sites as single points on r²SCAN's structures, at 480 and 480 eV. The structures were scaled by 1.000 for PBEsol, which brings the pure host to that functional's own volume. There is no spin–orbit coupling, and no vibration or temperature. Neighbours are listed out to 2.37 Å, or to 1.22 times the nearest one's distance if that is more.", "known_errors": "No segregation energy has been checked against a measurement. Wider or longer cells moved ten guests' energies by 0.003 eV (3%) on average, and at most by 0.019. A search with about three times the starts, and harder shakes, changed one of 32 cases drawn at random by over 0.01 eV: an interstitial H, by 0.08. None of those guests had a lone pair.", "segregation_energy_on_the_site_nearest_the_fault's_middle_eV": {"r2SCAN": -1.373, "HSE06": -1.331, "PBEsol": -1.379}, "agreement": "The methods agree on the sign. They span 0.048, or 4% of their mean size.", "sites": [{"height_ang": -0.92, "segregation_energy_eV": {"r2SCAN": -1.373, "HSE06": -1.331, "PBEsol": -1.379}, "r2SCAN": {"without_the_guest": {"neighbours_ang": "1 Ga at 1.902, 1 Ga at 1.942, 1 Ga at 1.960, 1 Ga at 2.017", "bader_charge_e": -1.67}, "neighbours_ang": "1 Ga at 2.360, 1 Ga at 2.382, 1 Ga at 2.421, 1 Ga at 2.731, 1 Ga at 2.754", "move_off_the_site_ang": 0.95, "bader_charge_e": -0.54, "gap_on_a_mesh_that_misses_the_band_edges_eV": 1.52}}, {"height_ang": -2.49, "segregation_energy_eV": {"r2SCAN": 0.103, "HSE06": 0.138, "PBEsol": 0.127}, "r2SCAN": {"without_the_guest": {"neighbours_ang": "1 Ga at 1.914, 1 Ga at 1.936, 2 Ga at 1.947", "bader_charge_e": -1.66}, "neighbours_ang": "1 Ga at 2.306, 1 Ga at 2.329, 1 Ga at 2.334, 1 Ga at 2.348", "move_off_the_site_ang": 0.09, "bader_charge_e": -0.53, "gap_on_a_mesh_that_misses_the_band_edges_eV": 1.45}}, {"height_ang": -4.07, "segregation_energy_eV": {"r2SCAN": 0.026}, "r2SCAN": {"without_the_guest": {"neighbours_ang": "2 Ga at 1.944, 2 Ga at 1.953", "bader_charge_e": -1.67}, "neighbours_ang": "2 Ga at 2.337, 2 Ga at 2.343", "move_off_the_site_ang": 0.07, "bader_charge_e": -0.61, "gap_on_a_mesh_that_misses_the_band_edges_eV": 1.51}}, {"height_ang": -5.66, "segregation_energy_eV": {"r2SCAN": -0.03}, "r2SCAN": {"without_the_guest": {"neighbours_ang": "3 Ga at 1.946, 1 Ga at 1.954", "bader_charge_e": -1.67}, "neighbours_ang": "4 Ga at 2.340", "move_off_the_site_ang": 0.07, "bader_charge_e": -0.6, "gap_on_a_mesh_that_misses_the_band_edges_eV": 1.54}}, {"height_ang": -10.44, "segregation_energy_eV": {"r2SCAN": 0.003}, "r2SCAN": {"without_the_guest": {"neighbours_ang": "3 Ga at 1.946, 1 Ga at 1.953", "bader_charge_e": -1.67}, "neighbours_ang": "3 Ga at 2.337, 1 Ga at 2.342", "move_off_the_site_ang": 0.07, "bader_charge_e": -0.6, "gap_on_a_mesh_that_misses_the_band_edges_eV": 1.51}}, {"height_ang": 12.03, "role": "the reference", "stands_at_eV": 0.0, "r2SCAN": {"without_the_guest": {"neighbours_ang": "3 Ga at 1.946, 1 Ga at 1.953", "bader_charge_e": -1.67}, "neighbours_ang": "3 Ga at 2.337, 1 Ga at 2.342", "move_off_the_site_ang": 0.07, "bader_charge_e": -0.6, "gap_on_a_mesh_that_misses_the_band_edges_eV": 1.5}}], "clean_fault_r2SCAN": {"energy_mJ_per_m2": 1021, "expansion_along_the_normal_ang": 0.185, "volume_for_each_site_ang3": 11.47}, "perfect_crystal_r2SCAN": {"space_group": "P6_3mc (186)", "unstrained_cell_to_which_the_indices_refer": {"a_ang": 3.184, "b_ang": 3.184, "c_ang": 5.184, "alpha": 90.0, "beta": 90.0, "gamma": 120.0}, "bulk_modulus_at_fixed_shape_and_sites_GPa": 197, "unstrained_gap_eV": 2.37}, "structures_r2SCAN": {"about": "The atoms are those nearest the guest, in Å from it, with z along the fault's normal.", "cell_ang": [[10.369, 0.0, 0.0], [0.0, 11.029, 0.0], [-2.592, 0.0, 24.063]], "at_a_height_of_-0.92_ang": ["Sn 0.000 0.000 0.000", "Ga -0.846 -1.115 1.900", "Ga -0.804 0.145 -2.238", "Ga 2.228 -0.879 -0.352", "Ga -0.678 -2.620 -0.360", "Ga -0.666 2.643 -0.393", "N -0.037 1.988 -2.160", "N -0.040 2.755 1.548", "Ga 1.898 1.808 -1.965", "N -0.037 -0.049 3.286", "N -0.034 -2.910 1.539", "N 2.711 -0.976 1.605", "Ga -3.208 -0.906 -0.348", "N -2.766 -1.000 1.622", "N 2.686 0.020 -2.030", "N -2.741 0.017 -2.026", "Ga -0.677 1.773 3.051"], "at_the_reference": ["Sn 0.000 0.000 0.000", "Ga -0.817 1.082 1.904", "Ga -0.817 1.082 -1.904", "Ga -0.814 -2.192 0.000", "Ga 2.342 -0.005 0.000", "Ga -3.169 -0.005 0.000", "N 2.706 0.959 1.681", "N 2.706 0.959 -1.680", "N 2.705 -1.940 0.000", "N -0.052 2.875 1.700", "N -0.052 2.875 -1.700", "N -0.051 -2.900 1.666", "N -0.051 -2.900 -1.666", "N -0.052 0.013 -3.360", "N -0.052 0.013 3.360", "N -2.765 0.963 1.689", "N -2.765 0.963 -1.690", "N -2.763 -1.950 0.000"]}, "run_times": ["r²SCAN relaxation of the perfect crystal, in the DFT code (4 atoms): 12 s on 8 vCPUs (AMD EPYC).", "a search of a boundary's structures on the learned potential PET-MAD (60 atoms): 46 s on 16 vCPUs (AMD EPYC).", "r²SCAN relaxation of a fault, with single points of it and of the perfect crystal, in the DFT code (60 atoms): 368 s on 16 vCPUs (AMD EPYC).", "a search of a guest's sites and forms on the learned potential PET-MAD (240 atoms): 228 s on 16 vCPUs (AMD EPYC).", "r²SCAN runs of the wide cell without a guest, in the DFT code, 2 runs (240 atoms): 65 to 142 s each on 16 vCPUs (AMD EPYC, Intel Xeon).", "r²SCAN relaxation and single point of a guest at one site, in the DFT code, 12 runs (240 atoms): 558 to 1,618 s each on 16 vCPUs (Intel Xeon, Intel Xeon 6975P-C).", "HSE06 single points on r²SCAN's structures, in the DFT code (240 atoms): 3,388 s on 32 vCPUs (AMD EPYC 9755).", "PBEsol search for the perfect crystal's volume, in the DFT code (4 atoms): 4 s on 8 vCPUs (AMD EPYC).", "PBEsol single points on r²SCAN's structures, in the DFT code, 3 runs (240 atoms): 300 to 437 s each on 16 vCPUs (AMD EPYC 9755, Intel Xeon 6975P-C)."]}